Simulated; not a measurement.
{"formula": "Li2Ba2CeSe5", "space_group": "C2/m", "property": "effective masses", "method": {"name": "r²SCAN+rVV10 without spin–orbit coupling or phonons, as the bare bands' conductivity masses, averaged over each edge's carriers at 300 K", "program": "The DFT code and BoltzTraP2 26.3.1"}, "notes": ["A carrier's mass is the harmonic mean over directions.", "The distance to the next band is the least at one k-point, among the states within 0.1 eV of the edge.", "Values are capped at 50 mₑ. A heavier mass is only rough, and the interpolation's noise can make it far too light.", "Coordinates of k are in the reciprocal axes of the conventional cell.", "The remaining notes are on the crystal's structure and ground state.", "r²SCAN leaves the 4f electron of trivalent Ce at the Fermi level, which can make an insulator a metal. A partly filled 4f shell has several states in r²SCAN, and a calculation can end in one that is up to 0.1 eV per atom above the lowest."], "caution": "Some of these results are doubtful; see the notes after them.", "values": {"electron_mass_mₑ": 21, "electron_masses_by_direction_mₑ": {"along b": 7.2, "at 2° from a": "over 50", "at 2° from the normal to the ab plane": "over 50"}, "electron_density_of_states_mass_mₑ": 23, "effective_density_of_conduction_states_at_300_K_per_cm3": 2.7e+21, "conduction_bottom_at": "zone-boundary point k = (0.5, 0.5, 0)", "distance_to_the_next_conduction_band_eV": 0.0, "hole_mass_mₑ": 1.8, "hole_masses_by_direction_mₑ": {"at 12° from the normal to the ab plane": 0.91, "along b": 3.0, "at 12° from a": 3.7}, "hole_density_of_states_mass_mₑ": 2.6, "effective_density_of_valence_states_at_300_K_per_cm3": 1e+20, "valence_top_at": "Γ", "distance_to_the_next_valence_band_eV": 0.02}, "structure": {"cell": {"a": 14.129, "b": 4.354, "c": 10.048, "beta": 118.34}, "sites": [["Li", "4i", 0.4273, 0, 0.6765], ["Ba", "4i", 0.1713, 0, 0.7147], ["Ce", "2a", 0, 0, 0], ["Se", "2d", 0, 0.5, 0.5], ["Se", "4i", 0.1584, 0, 0.3039], ["Se", "4i", 0.3912, 0, 0.0641]], "relaxed_in": "r²SCAN+rVV10", "starting_structure": "a guess, made by putting other elements into another crystal's structure, and relaxing or resizing it with learned potentials"}, "ground_state": {"method": "r²SCAN+rVV10", "program": "dft", "energy_above_hull_meV_per_atom": 0, "magnetic_order": "none"}, "notes_on_the_results": {"notes": ["Electrons, whose edge lies at the zone-boundary point k = (0.5, 0.5, 0): 7.22 mₑ along b, 140 at 2° from a and over 1500 at 2° from the normal to the ab plane, with a harmonic mean of 20.5. Their density-of-states mass, with all bands and valleys, is 22.7 mₑ. At the edge's own wavevector, the next band lies 0.04 eV higher. Among the states within 0.1 eV of the edge, that vertical distance falls to zero.", "HSE06 puts the conduction bottom near k = (0, 0.47, 0), so the electrons' masses may differ from these.", "HSE06 puts the valence top at zone-boundary point k = (0, 0, 0.5), so the holes' masses may differ from these.", "The gap of these bands, 0.87 eV, is well under HSE06's with spin–orbit coupling, 1.61, so their edges may be other states than the real ones, or have other shapes.", "The conduction band may be cerium's 4f, which r²SCAN misplaces.", "The remaining notes are on the crystal's structure and ground state.", "At its size, the gap in r²SCAN+rVV10 is typically 20 to 40% too narrow, by our tests, and can be under half the real one.", "Its Ce comes out tetravalent, with no moment, which is doubtful in a compound without N, O, F or Cl: in our tests Ce was trivalent in all 30 such compounds that had a gap and a measured structure, though most of their formulas ask for that. So the real crystal, if it exists, may have moments on Ce, and then a narrower gap or none, whatever the method's usual error."], "on_the_method": {"known_error": "We have no test on bands as narrow as its electrons', whose masses depend strongly on the functional, and whose real carriers often hop as small polarons."}}, "run_times": {"this_property": ["r²SCAN+rVV10 single point with band energies, 6 runs (10 atoms, 108 k-points): from 8 s (bands at 74 k-points) to 42 s (bands at 320 k-points) on 16 vCPUs, summing to 1.7 min.", "r²SCAN+rVV10 single point with band energies (10 atoms, 108 k-points, bands at 1 k-point): 22 s on 4 vCPUs (Intel Xeon).", "BoltzTraP2, band interpolation and Boltzmann transport (10 atoms, 11 bands, 650 irreducible k-points): 50 s on 4 vCPUs (AMD EPYC).", "Together these used 32 vCPU-minutes."]}}